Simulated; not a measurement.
{"material": "amorphous Si₉₁Ti₉ oxynitride with 29% N", "family": "silicate, aluminate and oxynitride glasses", "design": {"Al": 0, "Mg": 0, "Sr": 0, "La": 0, "Y": 0, "Sc": 0, "Ta": 0, "Ti": 9, "nitrogen": 29}, "nominal_atomic_percent": {"Si": 33.13, "Ti": 3.28, "O": 45.15, "N": 18.44}, "method": "One small cell of this glass, which a learned potential quenched from the melt. r²SCAN in the DFT code relaxed the atoms without spin, in a cell whose volume the potential had set, and HSE06 was run on the result. A gap lies between a cell's highest filled and lowest empty levels at Γ, so tail and defect states count. The formation energy is from the elements' crystals and O₂ and N₂ molecules, with no correction. The quench is many orders of magnitude faster than any real melt's, and the glass has no hydrogen or pores, so a deposited film may be denser or lighter. This composition may crystallise, unmix or lose nitrogen when it is really melted.", "check_against_measurements": "None of these values has been checked against measurements.", "atoms_in_the_cell": {"N": 14, "O": 35, "Si": 26, "Ti": 2}, "shows_crystalline_order": false, "formation_energy_ev_per_atom": -2.31, "r2scan_gap_ev": 3.214, "hse06_gap_ev": 4.33, "relaxation": {"converged": true, "steps": 9, "energy_change_ev": -0.135, "largest_force_left_ev_per_angstrom": 0.013}, "structure_from_the_learned_potential": {"cubic_cell_side_angstrom": 10.087, "positions_angstrom": {"N": [[4.27, 4.529, 7.26], [1.208, 4.636, 6.465], [2.629, 5.66, 2.335], [3.814, 3.244, 1.315], [8.054, 1.287, 6.032], [5.035, 2.201, 9.215], [5.872, 4.485, 9.595], [9.621, 9.78, 4.2], [3.404, 6.638, 6.361], [0.272, 7.712, 9.352], [2.764, 3.992, 4.68], [0.833, 8.095, 6.307], [6.542, 3.015, 1.823], [4.818, 4.749, 3.107]], "O": [[1.826, 2.961, 2.533], [7.728, 6.612, 0.023], [2.586, 0.806, 0.989], [9.088, 8.361, 1.534], [7.099, 0.604, 8.616], [9.607, 4.07, 8.561], [8.526, 1.808, 3.26], [8.815, 9.135, 7.525], [5.536, 6.8, 8.443], [5.152, 1.457, 5.845], [0.948, 7.47, 3.589], [6.575, 3.189, 7.192], [4.97, 9.837, 0.179], [6.552, 3.122, 4.544], [4.904, 9.834, 7.716], [3.126, 9.465, 5.931], [4.288, 9.797, 2.691], [5.487, 9.13, 5.1], [0.367, 4.894, 3.767], [1.374, 2.709, 9.891], [6.216, 6.161, 6.004], [8.744, 7.325, 4.875], [2.747, 8.422, 0.802], [8.715, 4.473, 5.977], [2.633, 8.366, 8.25], [0.322, 2.387, 4.978], [7.762, 0.596, 1.24], [4.521, 7.405, 3.382], [0.035, 6.057, 1.436], [9.561, 1.448, 8.451], [9.18, 6.393, 7.48], [7.399, 5.231, 3.427], [9.04, 2.788, 0.694], [5.154, 6.593, 1.01], [6.771, 8.776, 2.961]], "Si": [[8.387, 0.621, 7.643], [9.908, 2.73, 9.411], [6.6, 2.249, 5.878], [1.021, 6.04, 2.766], [5.278, 8.795, 3.535], [1.047, 3.858, 4.862], [5.365, 3.58, 8.199], [1.872, 8.119, 9.601], [9.761, 4.883, 7.171], [2.359, 2.422, 1.082], [2.517, 8.096, 6.595], [4.951, 6.157, 7.044], [2.921, 4.901, 6.181], [6.132, 6.151, 9.848], [3.184, 4.036, 2.908], [7.982, 2.121, 1.718], [6.307, 4.022, 3.22], [9.815, 7.876, 7.638], [3.706, 9.767, 1.183], [0.031, 8.219, 4.734], [4.285, 6.185, 2.367], [5.52, 0.581, 8.965], [9.228, 1.294, 4.694], [9.226, 7.092, 0.548], [5.324, 3.214, 0.573], [4.649, 10.028, 6.147]], "Ti": [[8.337, 9.574, 2.589], [7.778, 5.812, 5.112]]}}, "structure_relaxed_by_dft": {"cubic_cell_side_angstrom": 10.087, "positions_angstrom": {"N": [[4.276, 4.53, 7.255], [1.203, 4.643, 6.434], [2.65, 5.662, 2.35], [3.802, 3.237, 1.327], [8.06, 1.284, 6.024], [5.045, 2.207, 9.217], [5.867, 4.491, 9.607], [9.609, 9.767, 4.199], [3.415, 6.644, 6.339], [0.271, 7.742, 9.352], [2.768, 3.968, 4.661], [0.844, 8.08, 6.299], [6.546, 3.016, 1.823], [4.824, 4.728, 3.126]], "O": [[1.793, 2.968, 2.518], [7.729, 6.625, 0.047], [2.572, 0.803, 0.983], [9.115, 8.4, 1.529], [7.076, 0.593, 8.576], [9.613, 4.057, 8.546], [8.522, 1.703, 3.213], [8.825, 9.132, 7.525], [5.521, 6.808, 8.458], [5.136, 1.482, 5.898], [0.956, 7.476, 3.586], [6.602, 3.185, 7.216], [4.969, 9.85, 0.185], [6.556, 3.087, 4.542], [4.865, 9.828, 7.729], [3.114, 9.483, 5.939], [4.287, 9.772, 2.689], [5.481, 9.173, 5.107], [0.376, 4.902, 3.751], [1.372, 2.701, 9.882], [6.213, 6.169, 6.019], [8.76, 7.319, 4.89], [2.737, 8.425, 0.8], [8.705, 4.498, 5.98], [2.629, 8.35, 8.248], [0.3, 2.398, 4.947], [7.734, 0.589, 1.199], [4.557, 7.379, 3.447], [0.055, 6.088, 1.419], [9.546, 1.432, 8.457], [9.201, 6.391, 7.51], [7.419, 5.212, 3.441], [9.032, 2.78, 0.679], [5.174, 6.596, 1.046], [6.786, 8.809, 2.986]], "Si": [[8.383, 0.617, 7.633], [9.912, 2.721, 9.404], [6.603, 2.249, 5.895], [1.037, 6.045, 2.766], [5.283, 8.79, 3.551], [1.054, 3.855, 4.831], [5.374, 3.587, 8.203], [1.856, 8.166, 9.596], [9.766, 4.877, 7.162], [2.346, 2.423, 1.08], [2.528, 8.093, 6.583], [4.949, 6.152, 7.05], [2.926, 4.886, 6.164], [6.118, 6.157, 9.86], [3.185, 4.012, 2.894], [7.966, 2.108, 1.684], [6.316, 4.014, 3.231], [9.825, 7.874, 7.623], [3.703, 9.773, 1.187], [0.033, 8.215, 4.721], [4.311, 6.173, 2.41], [5.499, 0.587, 8.962], [9.234, 1.28, 4.677], [9.215, 7.115, 0.567], [5.313, 3.216, 0.581], [4.633, 10.052, 6.156]], "Ti": [[8.333, 9.607, 2.574], [7.772, 5.825, 5.114]]}}, "run_times": ["a learned potential's quench at 7 K/ps in LAMMPS, 4 melts to a run, 4 runs (401 atoms): 4,986 to 5,701 s each on 4 vCPUs (AMD EPYC).", "a learned potential's quench of 6 small cells in LAMMPS (77 atoms): 268 s on 4 vCPUs (AMD EPYC).", "r²SCAN relaxation, 6 runs (77 to 82 atoms): 15 to 56 s each on 16 vCPUs (AMD EPYC, Intel Xeon).", "r²SCAN single point, 6 runs (77 to 82 atoms): 5 to 26 s each on 16 vCPUs (AMD EPYC, Intel Xeon).", "HSE06 single point, 6 runs (77 to 82 atoms): 13 to 27 s each on 16 vCPUs (AMD EPYC, Intel Xeon)."]}